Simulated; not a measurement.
{"title": "Ordered monolayers of R–COOH (R = 1H,1H,2H,2H-perfluorohexyl) on bare Co(0001)", "method": "Plane-wave PAW DFT in VASP 6.6.1, at 0 K with no vibrations. rev-vdW-DF2 relaxed the structures, and r²SCAN+rVV10, optB88-vdW and BEEF-vdW are single points on those. The three vdW-DFs use VASP's recommended PAW datasets at 500 eV, and r²SCAN+rVV10 harder ones at 600 eV. The single points have real-space projectors, a dipole correction and on a metal a finer mesh of k-points than the relaxations. Smearing is Gaussian, of 0.15 eV on a metal and otherwise 0.03, and energies are extrapolated to none. At each density, rigid molecules with extended chains were packed from random starts, the learned potential PET-MAD-S with D3 relaxed and varied the best of those, and DFT relaxed the lowest few. The free molecule is the lowest of up to four conformers, with its chain extended. The face is a ferromagnet, with collinear spins.", "known_errors": "This kind of calculation missed our marks against measured monolayers, each of which was compared at its measured density, or else at the one with the lowest energy per molecule. For 33 layers the change of work function was off by 0.5 to 0.6 eV (69 to 87%, by the functional), mostly too negative, which is about as poor as guessing one value. Only 8 of those were measured from a clean face, and there rev-vdW-DF2 was off by 0.4 eV (56%). The tilts of 22 were off by 23° (109%), mostly too large. The thicknesses of 13 were off by 18%, and the densities of 18 by 19%, both mostly too small. The energies are unchecked. A second, harder search of 55 random layers found a packing over 0.1 eV lower for 3 of them, by up to 0.3 eV (16%). It moved their changes of work function, which depend strongly on the packing, by about 0.14 eV (12%) on average, and by up to 1.6 eV. Finer k-points moved 16 layers' energies by at most 0.02 eV (0.3% on average). The layer is a perfect crystal with at most three molecules in its cell, on a flat face. So small a cell can space the heads unevenly, which overstates a layer's crowding. A real layer has disordered chains, domains and pinholes, and may rebuild the face, as thiolates do on Cu, Ag and Au by binding adatoms. The search started from the stated form of the head, with acidic protons free to move, so another form may be lower. No barrier to forming the layer, or to its falling apart, was calculated. The energies leave out the entropy that a gas loses on binding, and any solvent, so they don't by themselves say which density forms. ", "face": {"name": "bare Co(0001)", "made": "The slab was cut from the bulk crystal, with 4 atomic layers. The lowest 2 are held at the bulk's places. It keeps the lattice constants of r²SCAN+rVV10, and was relaxed again in each layer's own cell."}, "molecule": {"formula": "C₇H₅F₉O₂", "smiles": "OC(=O)CCC(F)(F)C(F)(F)C(F)(F)C(F)(F)F", "R": "1H,1H,2H,2H-perfluorohexyl"}, "equation": "R–COOH → RCOO* + ½ H₂", "notation": "* marks what is on the face, and a negative energy is downhill from the clean face and the gas. A tilt is from the face's normal, and the thickness runs from the clean face's highest atom to each molecule's highest, both other than H, and is averaged over the cell's molecules. The change of work function is that of the vacuum level over the face, against that under the slab. The change of moment is the whole cell's spin less the clean slab's, and is uncertain by about 0.2 μB, a third of a thiolate's.", "layers": [{"molecules_per_nm²": 3.81, "area_per_molecule_Å²": 26.3, "molecules_in_the_cell": 2, "k_points": "4×8, and 3×6 in r²SCAN+rVV10", "energy_of_the_equation_per_molecule_eV": {"rev-vdW-DF2": -1.4, "r²SCAN+rVV10": -1.59, "optB88-vdW": -1.78, "BEEF-vdW": -1.18}, "energy_per_area_in_rev-vdW-DF2_eV_per_nm²": -5.3, "change_of_work_function_eV": {"rev-vdW-DF2": 0.57, "r²SCAN+rVV10": 0.53, "optB88-vdW": 0.64, "BEEF-vdW": 0.77}, "change_of_moment_per_molecule_μB": {"rev-vdW-DF2": -0.1, "r²SCAN+rVV10": 0.4, "optB88-vdW": -0.1, "BEEF-vdW": -0.1}, "work_function_of_the_clean_slab_eV": {"rev-vdW-DF2": 5.23, "r²SCAN+rVV10": 5.12, "optB88-vdW": 5.23, "BEEF-vdW": 5.14}, "tilt_of_each_tail_degrees": [33, 33], "thickness_Å": 10.5, "gauche_bonds_within_the_cell's_tails": 0, "each_molecule's_bonds_to_the_face_Å": ["O–Co 1.97, O–Co 1.97", "O–Co 1.96, O–Co 1.98"], "packings_relaxed_with_the_potential": 80, "DFT's_other_packings_above_it_eV_per_molecule": [0.01]}, {"molecules_per_nm²": 3.17, "area_per_molecule_Å²": 31.5, "molecules_in_the_cell": 1, "k_points": "7×9, and 5×6 in r²SCAN+rVV10", "energy_of_the_equation_per_molecule_eV": {"rev-vdW-DF2": -1.42, "r²SCAN+rVV10": -1.58, "optB88-vdW": -1.79, "BEEF-vdW": -1.22}, "energy_per_area_in_rev-vdW-DF2_eV_per_nm²": -4.5, "change_of_work_function_eV": {"rev-vdW-DF2": -0.25, "r²SCAN+rVV10": -0.31, "optB88-vdW": -0.18, "BEEF-vdW": -0.08}, "change_of_moment_per_molecule_μB": {"rev-vdW-DF2": 0.0, "r²SCAN+rVV10": 0.5, "optB88-vdW": 0.0, "BEEF-vdW": 0.0}, "work_function_of_the_clean_slab_eV": {"rev-vdW-DF2": 5.23, "r²SCAN+rVV10": 5.14, "optB88-vdW": 5.23, "BEEF-vdW": 5.14}, "tilt_of_each_tail_degrees": [50], "thickness_Å": 9.3, "gauche_bonds_within_the_cell's_tails": 0, "each_molecule's_bonds_to_the_face_Å": ["O–Co 1.97, O–Co 1.99"], "packings_relaxed_with_the_potential": 68, "DFT's_other_packings_above_it_eV_per_molecule": [0.02, 0.08]}, {"molecules_per_nm²": 2.72, "area_per_molecule_Å²": 36.8, "molecules_in_the_cell": 1, "k_points": "7×7, and 5×5 in r²SCAN+rVV10", "energy_of_the_equation_per_molecule_eV": {"rev-vdW-DF2": -1.34, "r²SCAN+rVV10": -1.46, "optB88-vdW": -1.67, "BEEF-vdW": -1.11}, "energy_per_area_in_rev-vdW-DF2_eV_per_nm²": -3.7, "change_of_work_function_eV": {"rev-vdW-DF2": -0.62, "r²SCAN+rVV10": -0.7, "optB88-vdW": -0.57, "BEEF-vdW": -0.46}, "change_of_moment_per_molecule_μB": {"rev-vdW-DF2": -0.1, "r²SCAN+rVV10": 0.7, "optB88-vdW": -0.1, "BEEF-vdW": 0.0}, "work_function_of_the_clean_slab_eV": {"rev-vdW-DF2": 5.23, "r²SCAN+rVV10": 5.1, "optB88-vdW": 5.23, "BEEF-vdW": 5.14}, "tilt_of_each_tail_degrees": [56], "thickness_Å": 9.0, "gauche_bonds_within_the_cell's_tails": 0, "each_molecule's_bonds_to_the_face_Å": ["O–Co 1.95, O–Co 1.97"], "packings_relaxed_with_the_potential": 64, "DFT's_other_packings_above_it_eV_per_molecule": [0.04, 0.06]}], "between_the_densities": {"molecules_per_nm²_with_the_lowest_energy_per_molecule": {"rev-vdW-DF2": 3.17, "r²SCAN+rVV10": 3.81, "optB88-vdW": 3.17, "BEEF-vdW": 3.17}, "one_density_is_within_0.05_eV_of_the_lowest_in_every_method": true, "energy_of_each_added_molecule_eV": {"from 2.72 to 3.17 per nm²": {"rev-vdW-DF2": -1.9, "r²SCAN+rVV10": -2.3, "optB88-vdW": -2.5, "BEEF-vdW": -1.9}, "from 3.17 to 3.81 per nm²": {"rev-vdW-DF2": -1.3, "r²SCAN+rVV10": -1.6, "optB88-vdW": -1.7, "BEEF-vdW": -1.0}}, "note": "An added molecule's energy is a small difference between two layers, which magnifies their errors several times."}, "structure_of_one_layer": {"molecules_per_nm²": 3.17, "cell_Å": [[-1.232, 6.4, 0.0], [-4.927, 0.0, 0.0], [0.0, 0.0, 36.0]], "atoms_Å": ["Co -2.46 1.42 1.00 held", "Co -1.23 0.71 3.00 held", "Co -2.45 1.41 5.04", "Co -1.26 0.72 7.09", "Co -3.69 3.56 1.00 held", "Co -2.46 2.84 3.00 held", "Co -3.69 3.55 5.02", "Co -2.48 2.85 6.95", "Co -4.93 5.69 1.00 held", "Co -3.69 4.98 3.00 held", "Co -4.94 5.68 5.03", "Co -3.70 4.96 6.93", "Co -4.93 1.42 1.00 held", "Co -3.69 0.71 3.00 held", "Co -4.94 1.42 5.05", "Co -3.71 0.72 6.94", "Co -1.23 3.56 1.00 held", "Co -4.93 2.84 3.00 held", "Co -1.23 3.58 5.04", "Co -4.92 2.83 6.95", "Co -2.46 5.69 1.00 held", "Co -1.23 4.98 3.00 held", "Co -2.44 5.70 5.08", "Co -1.21 4.96 7.07", "O -1.27 5.06 9.03", "C -2.12 5.83 9.61", "O -2.73 6.79 9.03", "C -2.47 5.47 11.04", "C -3.18 6.54 11.86", "C -2.22 7.52 12.51", "F -1.58 8.30 11.57", "F -1.23 6.85 13.21", "C -2.94 8.46 13.53", "F -3.52 7.67 14.48", "F -3.93 9.12 12.84", "C -2.08 9.53 14.27", "F -1.54 10.38 13.34", "F -1.08 8.91 14.95", "C -2.85 10.43 15.30", "F -1.98 11.34 15.79", "F -3.32 9.69 16.33", "F -3.88 11.08 14.72", "H -3.14 4.60 10.95", "H -1.57 5.09 11.54", "H -3.75 6.07 12.67", "H -3.88 7.11 11.24"]}, "run_times": ["rev-vdW-DF2 relaxation of a molecule in VASP, with the learned potential PET-MAD-S choosing the steps, 2 runs (23 atoms): 776 to 960 s each on 32 vCPUs (AMD EPYC).", "single points of a molecule in VASP, in rev-vdW-DF2, optB88-vdW, BEEF-vdW (23 atoms): 309 s on 32 vCPUs (AMD EPYC).", "single points of a molecule in VASP, in r²SCAN+rVV10 (23 atoms): 320 s on 32 vCPUs (AMD EPYC).", "rev-vdW-DF2 relaxation of a molecule in VASP, with the learned potential PET-MAD-S choosing the steps (2 atoms): 160 s on 8 vCPUs (AMD EPYC).", "single points of a molecule in VASP, in rev-vdW-DF2, optB88-vdW, BEEF-vdW (2 atoms): 206 s on 8 vCPUs (AMD EPYC).", "single points of a molecule in VASP, in r²SCAN+rVV10 (2 atoms): 183 s on 8 vCPUs (AMD EPYC).", "search over packings with the learned potential PET-MAD-S and D3 (84 atoms): 639 s on 32 vCPUs (AMD EPYC).", "rev-vdW-DF2 relaxation in VASP, with the learned potential PET-MAD-S choosing the steps, 5 runs (46 to 84 atoms): 6,787 to 12,761 s each on 32 vCPUs (AMD EPYC, Intel Xeon).", "rev-vdW-DF2 relaxation in VASP, with the learned potential PET-MAD-S choosing the steps, 12 runs (24 to 50 atoms): 1,777 to 12,287 s each on 16 vCPUs (AMD EPYC, Intel Xeon).", "single points in VASP, in rev-vdW-DF2, optB88-vdW, BEEF-vdW, with spin, 6 runs (24 to 84 atoms): 3,136 to 7,386 s each on 32 vCPUs (AMD EPYC, Intel Xeon).", "single points in VASP, in r²SCAN+rVV10, with spin, 6 runs (24 to 84 atoms): 3,907 to 20,647 s each on 32 vCPUs (AMD EPYC, Intel Xeon).", "search over packings with the learned potential PET-MAD-S and D3, 2 runs (46 to 50 atoms): 468 to 546 s each on 16 vCPUs (AMD EPYC).", "rev-vdW-DF2 relaxation in VASP, with no result as it passed its time limit, 2 runs: 39,604 s each on 16 vCPUs (Intel Xeon)."]}